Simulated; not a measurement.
{"formula": "Mg2Zr2C", "space_group": "R-3m", "property": "orbital make-up of the electronic states", "method": {"name": "r²SCAN, with Löwdin's projections of the states", "program": "our DFT code", "known_error": "In our tests on 61 crystals, our DFT code and VASP agreed within 0.05 eV on a centre and 1 point on a share nine times in ten, but another choice of orbitals often changes a share by 10 to 60% of itself, and typically moves a centre by 0.1 eV, or by 0.3 for an early metal's d and 0.7 for a metal's p."}, "notes": ["Our DFT code projects the states on free atoms' orbitals, made orthogonal by Löwdin's method, and our own script averages over energy, so counts and shares are approximate.", "A shell's centre is the mean energy of the middle 80% of its filled states, over all its element's atoms, and its marks are the means around their 10% and 90% points. Its count includes its share of the bonds, so a formally empty shell has one too.", "Energies are from the Fermi level, and states are counted down to −17 eV. A shell may have gaps between its marks, so its centre is a mean and needn't be a level. Weight in a distant band can pull a mark far out, and the centre too.", "Densities of states are of both spins, and are converged to about 5%, except beside narrow peaks and in dips. Those at the Fermi level are averaged over about 0.1 eV, so beside a steep edge they take in its tail."], "caution": "Some of these results are doubtful; see the notes after them.", "structure": {"cell": {"a": 3.318, "c": 31.285}, "sites": [["Mg", "6c", 0, 0, 0.2082], ["Zr", "6c", 0, 0, 0.3733], ["C", "3a", 0, 0, 0]], "relaxed_in": "r²SCAN", "starting_structure": "a guess, made by putting other elements into another crystal's structure, and relaxing or resizing it with learned potentials"}, "values": {"filled_shells": {"Zr 4d": {"electrons_per_atom": 3.1, "centre_eV": -2.22, "lower_mark_eV": null, "upper_mark_eV": -0.5}, "C 2p": {"electrons_per_atom": 3.3, "centre_eV": -3.33, "lower_mark_eV": -4.6, "upper_mark_eV": -2.3}}, "states_at_the_fermi_level_per_eV_per_atom": 0.41, "mean_states_per_eV_per_atom_in_ranges_from_the_fermi_level": {"−1.5 to 0 eV": 0.6, "−0.3 to 0 eV": 0.3, "0 to 0.3 eV": 0.41, "0 to 1.5 eV": 0.57}, "shares_at_the_fermi_level_percent": {"Zr 4d": 53, "C 2p": 5, "the rest": 42}, "states_at_the_fermi_level_per_eV_per_atom_of_its_element": {"Zr 4d": 0.55, "C 2p": 0.1}}, "ground_state": {"method": "r²SCAN", "program": "our DFT code", "energy_above_hull_meV_per_atom": 2, "magnetic_order": "none"}, "notes_on_the_results": {"notes": ["Part of Zr 4d lies far down, among the s bands, which pull its lower mark down to −6.4 eV, so that isn't given as a value.", "Within 1.5 eV of the Fermi level the density of states, per eV and atom and averaged over about 0.1 eV, is highest (0.92) at −0.95 eV. It stays above half of that from −1.43 to −0.33 eV. Within 1.5 eV of the Fermi level it is lowest (0.26) at −0.20 eV.", "The rest of the states lies in shells that aren't named, such as most elements' outer s, or in no orbital, as between the atoms. At the Fermi level it is so large that the named shells are a poor description. Most metals' empty p shells aren't projected on, so their neighbours' counts and shares take in part of that weight."]}, "run_times": {"this_property": ["Our DFT code, r²SCAN single point with density of states (5 atoms, 12×12×12 k-mesh, 23×23×23 k-mesh for the density of states): 25 s on 16 vCPUs (AMD EPYC)."]}}